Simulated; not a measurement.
{"reaction": "Rh(CH2CHCH2)(CO)2 + SiCl(CH3)3 → RhCl(CO)2 + Si(CH2CHCH2)(CH3)3", "what": "Exchange of ligands in the gas: CH2CHCH2 on Rh changes places with Cl on the Si of SiCl(CH3)3.", "abbreviations": {"CH2CHCH2": "allyl"}, "about": "One reaction of two uncharged molecules in the gas. The first is a precursor for atomic layer or chemical vapour deposition, a fragment of one or the product of its earlier exchanges, and the other a co-reactant, etchant, by-product or radical that it may meet. Such reactions run where doses overlap, and are only analogues of those on a surface. The reaction was listed by rule, so the same pair may react faster in another way, and its molecules may never have been made. Each is taken as a monomer, though some, such as BH3 and many of Al's, dimerise. Formulas show which atoms are joined, and no multiple bonds.", "method": {"program": "PySCF 2.15.1, in Gaussian basis sets with density fitting. Elements beyond Kr have scalar-relativistic core potentials, and lighter ones no relativity.", "search": "The learned potential OrbMol-v2 searched each molecule's shapes, conformers and spins. It sought the path from random guesses with the bonds half made, and by drawing the free molecules together, and followed each saddle down on both sides. Isomers of one complex are taken to interconvert freely.", "structures": "The lowest few forms of each molecule and the lowest path's saddles were relaxed in ωB97X-D3(BJ), in def2-TZVP with def2-SVP on C and H. So were that path's intermediates, and the reactants' complex and the deepest one where the potential binds them by over 34 kJ/mol, in one whole spin. That functional also gave the harmonic vibrations (by finite differences), the dipoles, the Mayer bond orders and the Hirshfeld charges, whose free atoms are spherical, spin-restricted Hartree–Fock ones.", "energies": "Single points on those structures in def2-TZVPD, with no counterpoise correction. ωB97M-V is the main method, and each molecule has the spin that is lowest in it. Open shells are unrestricted, and so is a singlet saddle, pair's complex or molecule with a partly filled d shell, where ωB97X-D3(BJ) finds that lower. Those states were tested for stability only in that functional, from which the others start. The d⁰ molecules of Cr, Ru and Os were tested too, unless a doubt says otherwise, but are taken as open shells only where all four functionals prefer that by 8 kJ/mol or more, since exact exchange favours it. Other singlet molecules are restricted and untested. r²SCAN has no exact exchange, and usually puts barriers too low. Spin–orbit coupling is left out, but for the levels of free O, OH and halogen atoms, which are from separate first-order PBE0 runs in our DFT code.", "CCSD(T)": "On restricted Hartree–Fock orbitals with a frozen core, in def2-TZVPP, plus MP2's change on going to def2-QZVPP. It isn't extrapolated to a complete basis. Transition metals' outer s and p shells, and the d shells of Ga to Br and In to I, are correlated in these valence bases with no counterpoise correction, which overbinds their saddles and complexes (by up to 26 kJ/mol, or 39%, in a few tests in MP2).", "thermal_terms": "Ideal gases at 1 bar, of rigid rotors with unscaled harmonic vibrations, each in one conformer. The entropy of modes under about 100 cm⁻¹ is damped by Grimme's formula. All the methods share these terms.", "rates": "Transition-state theory from the free reactants over each saddle, with Eckart's tunnelling. That is in series with their meeting, as hard spheres 5 Å across, and with the products' parting, by detailed balance with such a meeting (or for a single product, with its falling apart at kT/h). They're forward rates, in the limit of high pressure, with any complex in a steady state. An error of 10 kJ/mol changes one eightfold at 300 °C. The shared entropies' error can be tenfold too, and isn't in the spread."}, "known_errors": ["Against measurements on small molecules, ωB97M-V missed three of our five marks. Its reaction enthalpies are off by 7 kJ/mol on average (8%) in 27 cases with no transition metal, which passed, and by 20 (24%) in 14 with one, which missed. Its 16 rates of abstraction are off threefold on average, which passed. Its 12 other rates are off twentyfold, and their changes between like cases by 106%, which missed. The worst are its only two of transition metals: Ti(NMe2)4 with NH3 is ten million times too slow, for no known reason, and Fe(CO)4 with H2, which changes spin, 20,000 times too fast. Its 20 activation energies are off by 7 kJ/mol (42%), which missed. In that order CCSD(T), which lacks that Ti case, is off by 6%, 16%, elevenfold, eightfold and 21%. Four more cases have no calculated rate. Nearly all the rates are of silanes and germanes, and none is of Mo, W, Ru, Rh or Ir, nor of an exchange between centres, a silylation, an addition to an oxo or a transfer of O.", "In 47 random cases with a rate, most of them small, a separate search from other random starts gave one over ten times higher in 1 (2%), by 300,000 times, and over ten times lower in 2.", "DFT refines only the potential's lowest saddle for a stage, unless that fails. "], "molecules": {"Rh(CH2CHCH2)(CO)2": {"spin": "singlet", "reacting_bonds": ["Rh–C 2.17 Å, order 0.55; summed over that group's 3 donor atoms, 1.51"], "charges_e": ["Rh +0.16"], "dipole_D": 2.03, "symmetry_number": 1}, "SiCl(CH3)3": {"spin": "singlet", "reacting_bonds": ["Si–Cl 2.08 Å, order 1.09"], "charges_e": ["Si +0.39"], "dipole_D": 2.32, "symmetry_number": 3}, "RhCl(CO)2": {"spin": "singlet", "reacting_bonds": ["Rh–Cl 2.24 Å, order 0.84"], "charges_e": ["Rh +0.27"], "dipole_D": 3.4, "symmetry_number": 1}, "Si(CH2CHCH2)(CH3)3": {"spin": "singlet", "reacting_bonds": ["Si–C 1.89 Å, order 1.03"], "charges_e": ["Si +0.39"], "dipole_D": 0.63, "symmetry_number": 1}}, "reaction_enthalpy_at_298_K_kJ_mol": {"ωB97M-V": 137.0, "PW6B95-D3(BJ)": 138.2, "PBE0-D3(BJ)": 136.1, "r²SCAN-D4": 140.3, "CCSD(T)": 144.5, "range": "8.4 kJ/mol, 6% of their mean size", "signs": "agree"}, "of_which_zero_point_kJ_mol": -2.0, "reaction_entropy_at_298_K_J_mol_K": 32.9, "ωB97M-V_reaction_free_energy_at_1_bar_kJ_mol": {"100 °C": 125.1, "200 °C": 122.4, "300 °C": 119.8, "400 °C": 117.3}, "paths": [{"whole_spin": "singlet", "tries": 128, "path": "The lowest found. A lower one may exist.", "stages": [{"saddle_between": "the reactants' complex and an intermediate that of the reacting bonds has only the old Rh–C and the new Rh–Cl, by descents in DFT", "imaginary_mode_cm-1": "136i", "enthalpy_over_the_free_reactants_at_298_K_kJ_mol": {"ωB97M-V": 108.1, "PW6B95-D3(BJ)": 107.8, "PBE0-D3(BJ)": 106.5, "r²SCAN-D4": 99.0, "range": "9.1 kJ/mol, 9% of their mean size", "signs": "agree"}, "of_which_zero_point_kJ_mol": 4.5, "entropy_at_298_K_J_mol_K": -188.5, "parting": ["Rh–C 2.11 Å, order 0.72; summed over that group's 3 donor atoms, 1.33", "Si–Cl 2.30 Å, order 0.62"], "forming": ["Rh–Cl 2.43 Å, order 0.55", "Si–C 3.50 Å, order 0.03"], "other_bonds_between_the_two": ["Rh–Si 2.67 Å, order 0.34"], "charge_on_the_first_reactants_atoms_e": 0.09, "structure_Å": "Rh 0.00 0.00 0.00; C -0.36 1.03 2.38; H -0.72 1.96 1.94; H -0.98 0.58 3.17; C 0.87 0.53 2.09; H 1.20 -0.37 2.63; C 1.65 0.93 0.92; H 2.62 0.43 0.81; H 1.72 2.01 0.72; C -0.22 1.52 -1.05; O -0.37 2.47 -1.67; C -1.68 -0.81 -0.51; O -2.66 -1.29 -0.83; C 0.19 -2.00 -2.84; H 0.66 -2.42 -3.75; H -0.51 -1.21 -3.14; H -0.39 -2.81 -2.37; Si 1.53 -1.37 -1.70; C 2.97 -2.57 -1.77; H 3.42 -2.56 -2.78; H 3.76 -2.28 -1.05; H 2.66 -3.60 -1.53; C 2.32 0.20 -2.38; H 3.02 -0.09 -3.19; H 2.90 0.74 -1.62; H 1.58 0.89 -2.80; Cl 0.99 -2.18 0.38"}, {"saddle_between": "an intermediate that of the reacting bonds has only the old Rh–C and the new Rh–Cl and the products' complex, by descents on the potential, whose saddle is like this one", "imaginary_mode_cm-1": "155i", "enthalpy_over_the_free_reactants_at_298_K_kJ_mol": {"ωB97M-V": 112.5, "PW6B95-D3(BJ)": 111.4, "PBE0-D3(BJ)": 109.6, "r²SCAN-D4": 108.0, "range": "4.5 kJ/mol, 4% of their mean size", "signs": "agree"}, "of_which_zero_point_kJ_mol": 7.3, "entropy_at_298_K_J_mol_K": -195.0, "parting": ["Rh–C 2.33 Å, order 0.30; summed over that group's 3 donor atoms, 0.87", "Si–Cl 3.46 Å, order 0.00"], "forming": ["Rh–Cl 2.35 Å, order 0.82", "Si–C 2.12 Å, order 0.67"], "other_bonds_between_the_two": ["Rh–Si 2.62 Å, order 0.36"], "charge_on_the_first_reactants_atoms_e": 0.28, "structure_Å": "Rh 0.00 0.00 0.00; C 1.33 -1.79 0.70; H 2.34 -1.38 0.82; H 1.25 -2.75 1.22; C 0.97 -1.98 -0.74; H 0.23 -2.76 -0.95; C 1.45 -1.26 -1.78; H 1.10 -1.46 -2.80; H 2.24 -0.51 -1.65; C -0.85 1.65 0.00; O -1.35 2.68 0.03; C -1.63 -0.89 -0.21; O -2.63 -1.42 -0.34; C -0.91 -2.30 2.80; H -1.09 -2.30 3.89; H -0.59 -3.32 2.52; H -1.89 -2.11 2.33; Si 0.36 -0.98 2.40; C -0.35 0.64 3.06; H -0.38 0.56 4.16; H 0.29 1.49 2.80; H -1.37 0.83 2.70; C 1.90 -1.23 3.44; H 1.65 -1.10 4.50; H 2.66 -0.48 3.17; H 2.36 -2.23 3.31; Cl 1.94 1.29 0.33"}], "lowest_complexes_found": [{"what": "the products' complex", "enthalpy_over_the_free_reactants_at_298_K_kJ_mol": {"ωB97M-V": 12.1, "PW6B95-D3(BJ)": 17.3, "PBE0-D3(BJ)": 12.7, "r²SCAN-D4": 14.4, "range": "5.2 kJ/mol, 37% of their mean size", "signs": "agree"}, "entropy_at_298_K_J_mol_K": -171.2, "parting": ["Rh–C 2.27 Å, order 0.43; summed over that group's 3 donor atoms, 0.83", "Si–Cl 4.76 Å, order 0.00"], "forming": ["Rh–Cl 2.32 Å, order 0.76", "Si–C 1.90 Å, order 0.99"], "charge_on_the_first_reactants_atoms_e": 0.24}, {"what": "an intermediate that of the reacting bonds has only the old Rh–C and the new Rh–Cl", "enthalpy_over_the_free_reactants_at_298_K_kJ_mol": {"ωB97M-V": 50.2, "PW6B95-D3(BJ)": 54.6, "PBE0-D3(BJ)": 51.2, "r²SCAN-D4": 43.1, "range": "11.5 kJ/mol, 23% of their mean size", "signs": "agree"}, "entropy_at_298_K_J_mol_K": -184.2, "parting": ["Rh–C 2.11 Å, order 0.73; summed over that group's 3 donor atoms, 1.43", "Si–Cl 3.10 Å, order 0.04"], "forming": ["Rh–Cl 2.38 Å, order 0.81", "Si–C 3.25 Å, order 0.08"], "other_bonds_between_the_two": ["Rh–Si 2.39 Å, order 0.71"], "charge_on_the_first_reactants_atoms_e": 0.32}]}], "rates": {"°C": [100, 200, 300, 400], "log10_rate_constant_cm3_per_molecule_and_s": {"ωB97M-V": [-32.5, -29.0, -26.8, -25.2], "PW6B95-D3(BJ)": [-32.3, -28.9, -26.7, -25.1], "PBE0-D3(BJ)": [-32.1, -28.7, -26.5, -25.0], "r²SCAN-D4": [-31.8, -28.5, -26.3, -24.8], "range": [0.7, 0.5, 0.5, 0.4]}, "ωB97M-V_log10_chance_per_collision": [-22.9, -19.5, -17.3, -15.7], "ωB97M-V_limited_at_300_°C_by": "a saddle", "ωB97M-V_tunnelling_factor_at_the_highest_saddle": [1.0, 1.0, 1.0, 1.0]}, "run_times": ["search over shapes, conformers and spins, with the learned potential OrbMol-v2, 4 runs (6 to 21 atoms): 26 to 55 s each on 4 vCPUs (AMD EPYC, Intel Xeon).", "ωB97X-D3(BJ) relaxations and vibrations, and single points in four functionals, in PySCF, 3 runs (13 to 21 atoms): 279 to 844 s each on 8 vCPUs (Intel Xeon).", "ωB97X-D3(BJ) relaxations and vibrations, and single points in four functionals, in PySCF (6 atoms): 1,873 s on 16 vCPUs (AMD EPYC).", "search for a reaction's path, with the learned potential OrbMol-v2, 2 runs (27 atoms): 1,097 to 1,681 s each on 16 vCPUs (AMD EPYC).", "ωB97X-D3(BJ) saddle search and vibrations, and single points in four functionals, in PySCF, 2 runs (27 atoms): 12,311 to 12,805 s each on 16 vCPUs (AMD EPYC, Intel Xeon).", "ωB97X-D3(BJ) relaxation of a complex, its vibrations, and single points in four functionals, in PySCF, 2 runs (27 atoms): 5,521 to 6,447 s each on 16 vCPUs (AMD EPYC, Intel Xeon).", "CCSD(T) in a triple-zeta basis, and MP2 in that and a quadruple-zeta one, in PySCF, 2 runs (13 to 14 atoms): 504 to 2,794 s each on 16 vCPUs (AMD EPYC).", "CCSD(T) in a triple-zeta basis, and MP2 in that and a quadruple-zeta one, in PySCF (6 atoms): 564 s on 8 vCPUs (AMD EPYC).", "CCSD(T) in a triple-zeta basis, and MP2 in that and a quadruple-zeta one, in PySCF (21 atoms): 2,741 s on 32 vCPUs (AMD EPYC)."]}